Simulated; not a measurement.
{"property": "nucleation of a metal on a surface: a small cluster, flat against heaped", "metal": "Pd", "atoms": 2, "substrate": "bare GaAs(110)", "series": ["Pd clusters on bare GaAs(110), by the number of atoms", "Clusters of 2 atoms on bare GaAs(110), by the metal", "Clusters of 2 Pd atoms, by the substrate"], "slab": "The slab was cut from the bulk crystal, with 5 atomic layers and a bare, relaxed back. The lowest 2 are held. Its cell has 60 atoms.", "method": "Plane-wave PAW DFT, with a dipole correction, a 2×2 k-mesh shifted off Γ and 0.03 eV of Gaussian smearing, from which the energies are extrapolated to none. r²SCAN+rVV10 (cutoff 450 eV) chose the structures. PBEsol (420 eV) and rev-vdW-DF2 (420 eV) relaxed those again wherever they give a value, with no wider search. All are on r²SCAN+rVV10's lattice. HSE06+D3(BJ) (420 eV) gives single points on r²SCAN+rVV10's structures. In the DFT code each final energy had a search for lower electronic states with collinear spins, which doesn't try every magnetic order. There is no spin–orbit, zero-point or thermal term, and no vibrations were calculated. The free atom is in each method's lowest state, which needn't be the real atom's.", "search": "The learned potentials PET-MAD-S v1.6.0 and PET-OMat-S v1.0.0 (with D3) and a third one relaxed 406 random, grown and altered starts, some of them as deep as the lone adatom, and any that split or came within 4.3 Å of its periodic image was dropped. r²SCAN+rVV10 at 450 eV on a 1×1 k-mesh shifted off Γ began to relax 20 of their low structures, and went on with 9, of which 4 had the full settings. A potential also chose some of the relaxations' steps, but every structure here ends on DFT's own forces (at most 0.06 eV/Å, or 0.08 in the other relaxed methods).", "definitions": "A cluster is heaped if an atom sits on top of others, or stands over 1.2 Å above one and clearly further from the slab, so an upright one counts. Any other is called flat, and can be tilted, puckered or even three-dimensional. Either may be a saddle. One under which a bond of the slab has parted counts apart, as reacted. Reactions, alloying and defects weren't searched for. But for their difference, the energies are of the lower of flat and heaped, and a positive binding is a gain.", "known_errors": "This method missed our own marks against measurements. In r²SCAN+rVV10, dimers' binding on metals had a median error of 47% (0.09 eV; always guessing the measured median gives 34%), too strong in 6 of 14, with the right sign in 10 of 11 changes over 0.1 eV. Lone atoms' binding, nearly all on metals, had a median error of 26% (0.53 eV; always guessing the measured median gives 15%), too strong in 21 of 26, with the right sign in 48 of 62 changes over 0.1 eV. Whether the flat cluster of six is the lower gave the observed wetting in 50 of 59 pairs, and wrongly said 'wets' in 9 and 'does not wet' in 0, while guessing that metals alone are wetted gets 50. No nitride, silica or passivated face was among these. A search of twice the effort from another seed, on 25 random pairs of this sort, ended over 0.1 eV lower for 8 of 129 structures and as much higher for 1 (by at most 1.2 eV, or 11% of that one's binding against free atoms). It found 6 forms that the first hadn't, and missed 3. With a denser mesh (and a metal one layer thicker) or a wider sheet, the binding per atom of 12 clusters of four against free atoms moved by at most 0.09 eV (2%). Heaped less flat moved by at most 0.11 eV (10% of its mean size), but for one case whose new search missed the lowest heap, by 2.0 eV.", "doubts": ["Bulk Pd is magnetic in r²SCAN+rVV10, which the real metal isn't.", "Some of these results are doubtful; see the notes after them."], "energies_eV": {"heaped less flat, for the whole cluster (positive if flat is lower)": {"r²SCAN+rVV10": 0.69, "PBEsol": 0.92, "rev-vdW-DF2": 0.61, "HSE06+D3(BJ)": 0.65}, "binding per atom, against lone adatoms": {"r²SCAN+rVV10": -0.11, "PBEsol": -0.08, "rev-vdW-DF2": -0.11, "HSE06+D3(BJ)": -0.15}, "binding of the last atom, against a lone adatom": {"r²SCAN+rVV10": -0.22, "PBEsol": -0.16, "rev-vdW-DF2": -0.22, "HSE06+D3(BJ)": -0.31}, "energy per atom over the bulk metal": {"r²SCAN+rVV10": 0.62, "PBEsol": 0.36, "rev-vdW-DF2": 0.55}, "binding per atom, against free atoms": {"r²SCAN+rVV10": 3.82, "PBEsol": 4.08, "rev-vdW-DF2": 3.47, "HSE06+D3(BJ)": 3.35}}, "agreement_on_the_sign": {"heaped less flat, for the whole cluster (positive if flat is lower)": "all 4 methods agree", "binding per atom, against lone adatoms": "all 4 methods agree"}, "reacted_over_the_lowest_intact_in_r²SCAN+rVV10_eV": -0.01, "structures_in_r²SCAN+rVV10": {"surface_cell_ang": [[11.98, 0.0], [0.0, 11.3]], "flat": {"shape": "a line", "raised_atoms": 0, "distances_between_neighbours_ang": [2.84], "each_atom's_nearest_in_the_slab_ang": ["Ga 2.45, Ga 2.49, Ga 2.59, As 2.66, As 2.66, As 2.68", "Ga 2.41, As 2.44, Ga 2.55, As 2.55, Ga 2.58, As 2.67"], "heights_over_the_clean_slab's_highest_atom_but_H_ang": [-0.86, -0.78], "largest_move_of_a_slab_atom_but_H_ang": 0.55, "bader_charge_e": -0.62, "atoms'_Hirshfeld_moments_muB": [0.0, 0.0], "moment_of_the_cell_muB": 0.0, "highest_filled_and_lowest_empty_level_on_the_mesh_from_the_vacuum_eV": [-5.14, -3.99], "binding_within_the_cluster_lifted_off_and_frozen_eV": 1.15, "binding_of_that_frozen_cluster_to_the_slab_eV": 6.49, "distance_to_its_periodic_image_ang": 9.2, "atoms_from_its_middle_ang": ["Pd -0.87 1.12 -0.04", "Pd 0.87 -1.12 0.04"], "nearest_slab_atoms_ang": ["Ga -1.12 -1.12 -1.31", "As 1.41 0.78 -1.40", "Ga -3.01 2.28 0.30", "Ga 1.18 2.46 0.37", "Ga 3.06 -1.10 -1.27", "As -0.97 -2.51 1.13", "Ga 1.03 -3.68 0.32", "As -0.97 3.59 0.91", "As -3.04 0.42 -1.41", "As 3.00 -2.41 1.02"]}, "heaped": {"shape": "a line", "raised_atoms": 1, "distances_between_neighbours_ang": [2.64], "each_atom's_nearest_in_the_slab_ang": ["Ga 2.48, Ga 2.52, As 2.58, As 2.70, Ga 2.74", "As 2.36, Ga 2.38"], "heights_over_the_clean_slab's_highest_atom_but_H_ang": [-0.38, 1.53], "largest_move_of_a_slab_atom_but_H_ang": 0.42, "bader_charge_e": -0.42, "atoms'_Hirshfeld_moments_muB": [0.0, 0.0], "moment_of_the_cell_muB": 0.0, "highest_filled_and_lowest_empty_level_on_the_mesh_from_the_vacuum_eV": [-4.98, -3.64], "binding_within_the_cluster_lifted_off_and_frozen_eV": 1.44, "binding_of_that_frozen_cluster_to_the_slab_eV": 5.51, "distance_to_its_periodic_image_ang": 10.0, "atoms_from_its_middle_ang": ["Pd -0.50 -0.76 -0.96", "Pd 0.50 0.76 0.96"], "nearest_slab_atoms_ang": ["As -0.45 2.44 -0.40", "Ga 1.78 0.76 -1.05", "Ga -2.29 0.94 -1.08", "Ga -0.21 -2.35 -2.90", "As -2.24 -0.87 -2.85", "As -0.22 -3.43 -0.60", "As 1.79 -0.88 -2.87"]}, "reacted": {"shape": "a line", "distances_between_neighbours_ang": [2.81], "each_atom's_nearest_in_the_slab_ang": ["Ga 2.43, Ga 2.46, Ga 2.60, As 2.63, As 2.68, As 2.78", "Ga 2.39, As 2.48, As 2.49, Ga 2.56, Ga 2.72"], "heights_over_the_clean_slab's_highest_atom_but_H_ang": [-0.65, -0.69], "slab_bonds_parted": {"As–Ga": 1}, "largest_move_of_a_slab_atom_but_H_ang": 0.77, "bader_charge_e": -0.6, "atoms'_Hirshfeld_moments_muB": [0.0, 0.0], "moment_of_the_cell_muB": 0.0, "highest_filled_and_lowest_empty_level_on_the_mesh_from_the_vacuum_eV": [-5.35, -4.01], "distance_to_its_periodic_image_ang": 9.2, "atoms_from_its_middle_ang": ["Pd -0.83 1.13 0.02", "Pd 0.83 -1.13 -0.02"], "nearest_slab_atoms_ang": ["Ga -0.82 -0.80 -1.72", "Ga -2.90 2.38 0.16", "Ga 1.26 2.43 0.18", "As 1.38 0.69 -1.61", "As -0.71 -2.60 1.27", "Ga 1.21 -3.65 0.25", "As -0.83 3.66 0.77", "As -2.90 0.52 -1.57", "Ga 3.17 -1.04 -1.41", "As 3.19 -2.31 0.81"]}}, "states_in_HSE06+D3(BJ)": {"flat": {"moment_of_the_cell_muB": 0.0, "highest_filled_and_lowest_empty_level_on_the_mesh_from_the_vacuum_eV": [-5.28, -3.8]}, "heaped": {"moment_of_the_cell_muB": 0.0, "highest_filled_and_lowest_empty_level_on_the_mesh_from_the_vacuum_eV": [-5.18, -3.43]}, "clean slab": {"band_edges_from_the_vacuum_on_a_2x2_mesh_through_Gamma_eV": [-5.33, -4.0]}, "D3's_part_of_heaped_less_flat_which_can_jump_with_coordination_eV": 0.19}, "lone_adatom": {"binding_against_the_free_atom_eV": {"r²SCAN+rVV10": 3.93, "PBEsol": 4.16, "rev-vdW-DF2": 3.58, "HSE06+D3(BJ)": 3.5}, "in_r²SCAN+rVV10": {"each_atom's_nearest_in_the_slab_ang": ["Ga 2.47, Ga 2.47, Ga 2.59, As 2.68, As 2.75, As 2.75"], "heights_over_the_clean_slab's_highest_atom_but_H_ang": [-0.49], "largest_move_of_a_slab_atom_but_H_ang": 0.17, "bader_charge_e": -0.25, "atoms'_Hirshfeld_moments_muB": [0.0], "moment_of_the_cell_muB": 0.0, "highest_filled_and_lowest_empty_level_on_the_mesh_from_the_vacuum_eV": [-5.28, -3.85]}}, "free_atom's_unpaired_electrons": {"r²SCAN+rVV10": 0.0, "PBEsol": 0.0, "rev-vdW-DF2": 0.0, "HSE06+D3(BJ)": 0.0}, "bulk_metal_cohesive_energy_eV": {"r²SCAN+rVV10": 4.44, "PBEsol": 4.44, "rev-vdW-DF2": 4.02}, "clean_slab_in_r²SCAN+rVV10": {"band_edges_from_the_vacuum_on_a_2x2_mesh_through_Gamma_eV": [-5.17, -4.16]}, "notes_on_the_results": {"doubts": ["An atom of the flat cluster lies 0.9 Å below the slab's highest atom but H, and so in the surface or a hollow of it."]}, "run_times": ["relaxations with a learned potential, and not DFT, 6 runs (61 to 62 atoms): 1 to 13 s each on one shared H100.", "search for a cluster's structures on the learned potential PET-MAD-S v1.6.0, 2 runs (61 to 62 atoms): 145 to 456 s each on 8 vCPUs (AMD EPYC).", "search for a cluster's structures on the learned potential PET-OMat-S v1.0.0, 2 runs (61 to 62 atoms): 143 to 349 s each on 8 vCPUs (AMD EPYC).", "r²SCAN+rVV10 points of a first look at a cluster, in the DFT code, 9 runs (61 to 62 atoms): 64 to 436 s each on 8 vCPUs (AMD EPYC, AMD EPYC 9755, Intel Xeon).", "r²SCAN+rVV10 points of a first look at a cluster (first steps chosen on PET-MAD-S v1.6.0, corrected to them), in the DFT code, 7 runs (61 to 62 atoms): 111 to 161 s each on 8 vCPUs (AMD EPYC, AMD EPYC 9755).", "r²SCAN+rVV10 points of a first look at a cluster (first steps chosen on PET-OMat-S v1.0.0, corrected to them), in the DFT code, 9 runs (61 to 62 atoms): 103 to 256 s each on 8 vCPUs (AMD EPYC, Intel Xeon).", "r²SCAN+rVV10 points that relax a cluster (first steps chosen on PET-OMat-S v1.0.0, corrected to them), in the DFT code, 3 runs (62 atoms): 42 to 115 s each on 8 vCPUs (AMD EPYC, Intel Xeon).", "r²SCAN+rVV10 points that relax a cluster, with the search for lower states, in the DFT code, 4 runs (61 to 62 atoms): 199 to 681 s each on 16 vCPUs (AMD EPYC, Intel Xeon).", "r²SCAN+rVV10 points that relax a cluster, with the search for lower states (first steps chosen on PET-OMat-S v1.0.0, corrected to them), in the DFT code (62 atoms): 254 s on 16 vCPUs (AMD EPYC).", "search for a cluster's structures at the lone adatom's depth, on the learned potential PET-MAD-S v1.6.0, 2 runs (62 atoms): 48 to 49 s each on 16 vCPUs (Intel Xeon).", "search for a cluster's structures at the lone adatom's depth, on the learned potential PET-OMat-S v1.0.0, 2 runs (62 atoms): 35 to 40 s each on 16 vCPUs (Intel Xeon).", "r²SCAN+rVV10 points that relax a cluster (first steps chosen on PET-MAD-S v1.6.0, corrected to them), in the DFT code (62 atoms): 37 s on 8 vCPUs (AMD EPYC).", "PBEsol points that relax a cluster, with the search for lower states, in the DFT code, 3 runs (61 to 62 atoms): 100 to 153 s each on 16 vCPUs (AMD EPYC, Intel Xeon).", "rev-vdW-DF2 points that relax a cluster, with the search for lower states, in the DFT code, 3 runs (61 to 62 atoms): 112 to 289 s each on 16 vCPUs (AMD EPYC, Intel Xeon).", "HSE06+D3(BJ) single point of a cluster on its slab, with the search for lower states, in the DFT code, 3 runs (61 to 62 atoms): 803 to 1,007 s each on 32 vCPUs (AMD EPYC).", "r²SCAN+rVV10 single points of a cluster lifted off its slab, with the search for lower states, in the DFT code, 2 runs (2 atoms): 49 to 61 s each on 8 vCPUs (AMD EPYC).", "r²SCAN+rVV10 relaxation of a clean slab (60 atoms): 111 s on 16 vCPUs (AMD EPYC).", "test of whether clusters break a slab's bonds, on the learned potential PET-MAD-S v1.6.0 (64 atoms): 182 s on 4 vCPUs (AMD EPYC).", "test of whether clusters break a slab's bonds, on the learned potential PET-OMat-S v1.0.0 (64 atoms): 122 s on 4 vCPUs (AMD EPYC).", "drawing of a cluster's random starts, 14 runs (61 to 66 atoms): 2 to 4 s each on 4 vCPUs (AMD EPYC, Intel Xeon).", "r²SCAN+rVV10 points that relax a cluster, with the search for lower states (first steps chosen on PET-MAD-S v1.6.0, corrected to them), in the DFT code (61 atoms): 194 s on 16 vCPUs (AMD EPYC).", "PBEsol relaxation of a clean slab, 2 runs (60 atoms): 14 to 120 s each on 16 vCPUs (AMD EPYC).", "rev-vdW-DF2 relaxation of a clean slab, 2 runs (60 atoms): 21 to 249 s each on 16 vCPUs (AMD EPYC, Intel Xeon).", "r²SCAN+rVV10 single point of a clean slab, with the search for lower states, in the DFT code (60 atoms): 86 s on 16 vCPUs (AMD EPYC).", "r²SCAN+rVV10 states of a free atom in the DFT code (1 atoms): 108 s on 8 vCPUs (AMD EPYC).", "r²SCAN+rVV10 relaxation of a bulk metal in the DFT code (1 atoms): 9 s on 8 vCPUs (AMD EPYC).", "r²SCAN+rVV10 single point of a clean slab, for its band edges, in the DFT code (60 atoms): 9 s on one H200.", "PBEsol single point of a clean slab, with the search for lower states, in the DFT code (60 atoms): 54 s on 16 vCPUs (AMD EPYC).", "PBEsol states of a free atom in the DFT code (1 atoms): 14 s on 8 vCPUs (AMD EPYC).", "PBEsol relaxation of a bulk metal in the DFT code (1 atoms): 7 s on 8 vCPUs (AMD EPYC).", "rev-vdW-DF2 single point of a clean slab, with the search for lower states, in the DFT code (60 atoms): 70 s on 16 vCPUs (AMD EPYC).", "rev-vdW-DF2 states of a free atom in the DFT code (1 atoms): 28 s on 8 vCPUs (AMD EPYC).", "rev-vdW-DF2 relaxation of a bulk metal in the DFT code (1 atoms): 9 s on 8 vCPUs (AMD EPYC).", "HSE06+D3(BJ) single point of a clean slab, with the search for lower states, in the DFT code (60 atoms): 43 s on one H200.", "HSE06+D3(BJ) states of a free atom in the DFT code (1 atoms): 29 s on 8 vCPUs (AMD EPYC).", "HSE06+D3(BJ) single point of a clean slab, for its band edges, in the DFT code (60 atoms): 15 s on one H200."]}